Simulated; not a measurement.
{"formula": "LiMnP2S6", "space_group": "C2/c", "property": "magnetic ground state among collinear orders", "method": {"name": "r²SCAN+rVV10", "program": "dft", "known_error": "On insulators without a U in our tests, it told rightly whether a magnet has a net moment or is an antiferromagnet in 124 of 135, missed measured ordered moments by 0.4 μB on average, and gave an order to 9 of 22 that really have none. Its competing phases and elements may have used any of our builds. Put on one zero, their energies agreed within 0.13 meV per atom in nine of ten, but about one magnetic run in fifty ended in another state."}, "notes": ["The moments are spins alone, and a site's is that within a sphere whose radius is about 0.4 of its atom's shortest bond.", "A label such as S1 counts that element's sites, in the structure's order.", "Without a U, the gap in r²SCAN+rVV10 of a compound with moments on an open d shell can be several times too narrow."], "caution": "Some of these results are doubtful; see the notes after them.", "structure": {"cell": {"a": 6.899, "b": 10.297, "c": 11.782, "beta": 92.69}, "sites": [["Li", "4e", 0, 0.1524, 0.25], ["Mn", "4e", 0, 0.5175, 0.25], ["P", "8f", 0.1459, 0.1579, 0.7159], ["S", "8f", 0.1526, 0.3305, 0.63], ["S", "8f", 0.1641, 0.3504, 0.145], ["S", "8f", 0.1815, 0.004, 0.6167]], "relaxed_in": "r²SCAN+rVV10", "starting_structure": "a guess, made by putting other elements into another crystal's structure, and relaxing or resizing it with learned potentials"}, "values": {"magnetic_order": "antiferromagnetic", "kind_of_order_is_decided_in_this_method": true, "net_moment_μB_per_formula_unit": 0.0, "site_moments_μB": {"Mn": [3.69, -3.69], "S1": [0.03, -0.03], "S2": [0.03, -0.03], "S3": [0.04, -0.04]}, "list_of_orders": [{"order": "the ground state's order (spins opposed in none of the Mn–Mn pairs at 5.89 Å and half at 6.20 Å)", "energy_meV_per_magnetic_atom": -3.3}, {"order": "spins opposed in half of the Mn–Mn pairs at 5.89 Å and half at 6.20 Å", "energy_meV_per_magnetic_atom": -2.6}, {"order": "spins opposed in all of the Mn–Mn pairs at 5.89 Å and all at 6.20 Å", "energy_meV_per_magnetic_atom": -2.3}, {"order": "spins opposed in all of the Mn–Mn pairs at 5.89 Å and half at 6.20 Å", "energy_meV_per_magnetic_atom": -2.3}, {"order": "parallel spins", "energy_meV_per_magnetic_atom": 0}]}, "ground_state": {"method": "r²SCAN+rVV10", "program": "dft", "energy_above_hull_meV_per_atom": 23}, "notes_on_the_results": {"notes": ["By their coarse meshes of k-points, the list's energies can be several meV off.", "Spins are parallel out to 5.90 Å, and opposed in half of the Mn–Mn pairs at 6.20 Å and in all at 6.90 Å. The spins form alternating (110) layers, 5.7 Å apart.", "This is the lowest state found from 14 collinear starts. The list's distances and energies, per Mn, are from rougher runs with fewer k-points, on the structure relaxed from parallel spins. With the two compared states relaxed and with the full k-points, this state lies 3.4 meV per Mn below parallel spins. The list leaves out further states, from −0.6 up. In the list, the state at 0 is a metal."]}}